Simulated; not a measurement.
{"formula": "Li2B24C", "space_group": "P-4n2", "property": "Bader charges", "method": {"name": "r²SCAN, with Bader's analysis of the density", "program": "our DFT code", "known_error": "In our tests on over 100 crystals, our DFT code's and VASP's mean charges of an element differed by 0.01 e in the median, and by about 0.3 e at most, in perchlorates, where our DFT code's match a calculation with all the electrons."}, "notes": ["Sites are numbered by element in the order of the structure's list, and are given only where an element's atoms differ by 0.05 e or more.", "A Bader charge is not an oxidation state: in a salt it's usually smaller, and in an alloy it also counts how the atoms share the space.", "Our own script averages the atoms' charges, and gives any maximum of the density on a bond between two like atoms of a non-metal or metalloid to those atoms.", "Electrons between the atoms, as in an electride, count as an atom's unless the density has a maximum there."], "values": {"mean_charges_e": {"Li": 0.86, "B": 0.02, "C": -2.26}, "charges_of_unlike_sites_e": {"B1": -0.06, "B2": 0.01, "B3": -0.08, "B4": -0.12, "B5": 0.51, "B6": -0.13}, "mean_basin_volumes_Å3": {"Li": 2.7, "B": 7.4, "C": 13.8}}, "structure": {"cell": {"a": 8.862, "c": 4.988}, "sites": [["Li", "2a", 0, 0, 0], ["Li", "2c", 0, 0.5, 0.25], ["B", "8i", 0.0774, 0.2377, 0.9168], ["B", "8i", 0.0794, 0.3282, 0.5966], ["B", "8i", 0.0886, 0.7714, 0.0856], ["B", "8i", 0.0942, 0.6863, 0.4115], ["B", "8i", 0.1174, 0.1272, 0.6209], ["B", "8i", 0.2373, 0.2498, 0.4236], ["C", "2b", 0, 0, 0.5]], "relaxed_in": "r²SCAN", "starting_structure": "a guess, made by putting other elements into another crystal's structure, and relaxing or resizing it with learned potentials"}, "ground_state": {"method": "r²SCAN", "program": "our DFT code", "energy_above_hull_meV_per_atom": 14, "magnetic_order": "none"}, "notes_on_the_results": {"notes": ["The remaining notes are on the crystal's structure and ground state.", "The ground state's Fermi level lies about 0.7 eV below a gap of about 2.8 eV, with 4 holes between them for every 54 atoms."]}, "run_times": {"this_property": ["Our DFT code, r²SCAN single point with Bader charges (54 atoms, 250 k-points): 29 s on 16 vCPUs (AMD EPYC)."]}}